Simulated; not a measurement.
{"formula": "LiRa2AtO6", "space_group": "Fm-3m", "property": "relaxed structure and formation energy", "method": {"name": "r²SCAN", "program": "our DFT code", "known_error": "On oxides and halides in our tests, it missed measured formation enthalpies by 0.07 eV per atom and volumes by 1% on average."}, "notes": ["A learned potential took the relaxation's first steps, and DFT finished it. No distortion of lower symmetry was looked for, except any that an order of spins or orbitals brings, so the crystal may be unstable against one.", "The values with spin–orbit coupling rest on a further run, with no atom moved. All the others leave it out. In our tests on six compounds, our DFT code and VASP differed by 0.01 eV per atom on average in the coupling's effect on the formation energy.", "The hull is built from a list of measured and predicted phases of these elements, in the same method. Most of those were relaxed by a learned potential and then loosely by DFT, which in a few left the potential's cell as it was.", "Our list of phases has no other structure of this formula, so none was compared.", "Nearly all the compounds of At and Ra from which the hull is built are copies of like elements' compounds, so a missing competing phase is likelier than usual.", "Spin–orbit coupling, left out unless a result names it, is strong in At. In our r²SCAN tests it raised four astatides' formation energies by 0.2 eV per At atom, lowered KAtF₄'s by as much, and narrowed the astatides' gaps by up to 0.9 eV.", "The gap in r²SCAN is typically 20 to 30% too narrow, by our tests."], "structure": {"cell": {"a": 8.505}, "sites": [["Li", "4a", 0, 0, 0], ["Ra", "8c", 0.25, 0.25, 0.25], ["At", "4b", 0.5, 0.5, 0.5], ["O", "24e", 0.2647, 0, 0]], "relaxed_in": "r²SCAN", "before_relaxation": {"source": "a guess, made by putting other elements into another crystal's structure, with its cell estimated from like compounds, by learned potentials and a fit to DFT's volumes", "space_group": "Fm-3m", "cell": {"a": 8.433}, "sites": [["Li", "4a", 0, 0, 0], ["Ra", "8c", 0.25, 0.25, 0.25], ["At", "4b", 0.5, 0.5, 0.5], ["O", "24e", 0.2567, 0, 0]]}}, "values": {"formation_energy_eV_per_atom": -1.79, "energy_above_hull_meV_per_atom": 0, "band_gap_eV": 1.29, "gap_is_direct": true, "least_direct_gap_eV": 1.29, "density_g_per_cm3": 8.26, "volume_Å3_per_atom": 15.38, "magnetic_order": "none", "formation_energy_with_spin_orbit_eV_per_atom": -1.712, "band_gap_with_spin_orbit_eV": 1.33, "least_direct_gap_with_spin_orbit_eV": 1.33, "dimensions_of_bonding": 3, "is_polar": false, "nearest_neighbours_Å": {"At–O": 2.0, "Li–O": 2.25, "Ra–O": 3.01}, "neighbours": {"Li": "6 O at 2.25 Å [LiO₆ octahedron]", "Ra": "12 O at 3.01 Å [RaO₁₂ cuboctahedron]", "At": "6 O at 2.00 Å", "O": "1 At at 2.00 Å, 1 Li at 2.25 Å and 4 Ra at 3.01 Å"}, "shortest_distances_of_other_pairs_Å": {"Li–Ra": 3.68}, "lowest_mixture_of_other_formulas": [{"formula": "Ra5At2O12", "space_group": "Pnma", "share_of_atoms": 0.76, "formation_energy_eV_per_atom": -1.831, "structure_is_by_analogy": true}, {"formula": "Li5AtO6", "space_group": "C2/m", "share_of_atoms": 0.24, "formation_energy_eV_per_atom": -1.545, "structure_is_by_analogy": true}], "energy_above_that_mixture_meV_per_atom": -28}, "notes_on_the_results": {"notes": ["Through its 6 O, Li shares faces with 8 Ra, and corners with 6 At. Through its 12 O, Ra shares faces with 4 Li, 6 Ra and 4 At, and corners with 12 Ra. Through its 6 O, At shares faces with 8 Ra, and corners with 6 Li.", "The formation energy is relative to bcc Li, bcc Ra, solid At₂ (a calculated form, as the solid has never been made) and O₂ molecules.", "The relaxed crystal is itself among the listed phases, one built by analogy with a form of LiBa₂IO₆.", "Astatine and radium have no stable isotopes, so this crystal is radioactive.", "No moments survive from a start with parallel spins.", "The band gap is direct, at Γ."]}, "run_times": {"relaxation_and_ground_state": ["The learned potential PET-MAD, first guess at the structure, which DFT may not use (10 atoms): 13 s on 4 vCPUs (AMD EPYC).", "Our DFT code, r²SCAN single point, 3 runs (10 atoms): from 4 s (4×4×4 k-mesh) to 14 s (4×4×4 k-mesh, spin-polarised) on 4 vCPUs, summing to 24 s.", "Our DFT code, r²SCAN relaxation (10 atoms, 5×5×5 k-mesh, 7 steps): 26 s on 4 vCPUs (Intel Xeon).", "Our DFT code, r²SCAN single point with band energies, 2 runs (10 atoms, 4×4×4 k-mesh): 6 s (bands at 2 k-points) and 11 s (bands at 32 k-points) on 4 vCPUs (Intel Xeon).", "Our DFT code, r²SCAN+SOC single point with band energies (10 atoms, 4×4×4 k-mesh, bands at 8 k-points): 24 s on 4 vCPUs (AMD EPYC).", "Together these used 6.9 vCPU-minutes."]}}